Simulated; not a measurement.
{"formula": "YMnGa", "space_group": "Pnma", "property": "plasma frequency and Fermi velocity", "method": {"name": "r²SCAN", "program": "The DFT code and BoltzTraP2 26.3.1", "known_error": "In our tests on 28 metals, its plasma frequencies missed the measured ones by 13% in the median and were mostly too high, most of all in the magnets Fe and FeSn, at 1.7 and 2.6 times the measured."}, "notes": ["BoltzTraP2 interpolated the bands from 385 irreducible k-points. The sums over the Fermi surface are at 300 K, without spin–orbit coupling. The plasma frequency is Drude's, unscreened. All electrons are taken to have one mean free path λ, which isn't calculated. Correlations that make electrons heavier are left out.", "These are the figures of the magnetic order that is given, and can change much with that order.", "The remaining notes are on the crystal's structure and ground state.", "A non-collinear magnetic order, of which none was calculated, may be lower.", "r²SCAN can give a metal moments that are too large, or that the real one lacks, and can choose the wrong order.", "r²SCAN's large moments on Mn made several metals' volumes over 5% too large in our tests."], "caution": "The crystal's structure or ground state is in some doubt; see the notes after the results.", "values": {"plasma_frequency_eV": 1.74, "rms_fermi_velocity_1e5_m_per_s": 2.77, "resistivity_times_mean_free_path_1e-16_ohm_m2": 47.4, "lowest_plasma_frequency_eV": 1.65, "highest_plasma_frequency_eV": 1.82, "resistivity_times_mean_free_path_along_best_axis_1e-16_ohm_m2": 43.8, "resistivity_times_mean_free_path_along_worst_axis_1e-16_ohm_m2": 52.7}, "structure": {"cell": {"a": 7.133, "b": 4.392, "c": 7.859}, "sites": [["Y", "4c", 0.0069, 0.25, 0.1971], ["Mn", "4c", 0.1616, 0.25, 0.5697], ["Ga", "4c", 0.2818, 0.25, 0.8989]], "relaxed_in": "r²SCAN", "starting_structure": "a guess, made by putting other elements into another crystal's structure, and relaxing or resizing it with learned potentials"}, "ground_state": {"method": "r²SCAN", "program": "dft", "energy_above_hull_meV_per_atom": 8, "magnetic_order": "antiferromagnetic"}, "notes_on_the_results": {"notes": ["The plasma frequency is 1.82 eV along a, 1.74 along b and 1.65 along c, with a root mean square of 1.74. On their own k-mesh, these sums have 0.31 states per eV and atom at the Fermi level.", "The resistivity times λ is 43.8 × 10⁻¹⁶ Ω m² along a, 46.6 along b and 52.7 along c, with a harmonic mean of 47.4.", "The remaining notes are on the crystal's structure and ground state.", "The crystal lies 8 meV per atom above another structure of this formula, one from our own calculations in space group P-62m."]}, "run_times": {"this_property": ["r²SCAN single point with band energies, 5 runs (12 atoms, 360 k-points, spin-polarised): from 49 s (bands at 156 k-points) to 2.7 min (bands at 320 k-points) on 16 vCPUs, summing to 7.7 min.", "BoltzTraP2, band interpolation and Boltzmann transport, 3 runs (12 atoms, 12 bands): from 3 s (69 irreducible k-points) to 4 s (385 irreducible k-points) on 4 vCPUs (AMD EPYC), summing to 10 s.", "Together these used 2.1 vCPU-hours."]}}